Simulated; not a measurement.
{"formula": "CmPSe4", "space_group": "P-1", "property": "magnetic ordering temperature, exchange couplings and magnons", "method": {"name": "r²SCAN+rVV10 fit to collinear orders' energies, with a classical Monte Carlo", "program": "The DFT code and UppASD 6.0.2", "known_error": "Our tests had too few crystals with such spins to give its error."}, "notes": ["The couplings are from the energies of collinear orders, with the relaxed crystal held. 23 runs were made, in cells of up to 24 atoms. The k-meshes have 16 to 36 points.", "The Curie–Weiss temperature is much rougher than an ordering temperature, and can have the wrong sign where couplings compete.", "With the same couplings, quantum spins S would have mean-field and Curie–Weiss temperatures (S + 1)/S times as large as these classical ones.", "The remaining notes are on the crystal's structure and ground state.", "Nearly all the compounds of Cm from which the hull is built are copies of like elements' compounds, so a missing competing phase is likelier than usual.", "The gap in r²SCAN+rVV10 is typically 20 to 30% too narrow, by our tests.", "r²SCAN+rVV10 can choose the wrong magnetic order, or give one to a crystal that really has none."], "structure": {"cell": {"a": 6.857, "b": 6.722, "c": 7.219, "alpha": 87.32, "beta": 86.64, "gamma": 84.91}, "sites": [["Cm", "2i", 0.2166, 0.2085, 0.0642], ["P", "2i", 0.2411, 0.6985, 0.2085], ["Se", "2i", 0.0216, 0.0911, 0.7333], ["Se", "2i", 0.2364, 0.6263, 0.9097], ["Se", "2i", 0.2561, 0.4339, 0.3906], ["Se", "2i", 0.4828, 0.8898, 0.2487]], "relaxed_in": "r²SCAN+rVV10", "starting_structure": "a guess, made by putting other elements into another crystal's structure, with its cell estimated from like compounds, by learned potentials and a fit to DFT's volumes"}, "values": {"neel_temperature_K": null}, "ground_state": {"method": "r²SCAN+rVV10", "program": "dft", "energy_above_hull_meV_per_atom": 0, "magnetic_order": "antiferromagnetic"}, "notes_on_the_results": {"notes": ["Because of the f moments of Cm, none of the figures below is given as a value.", "They are fitted to E = −Σ J e·e over pairs of unit vectors, so a positive J favours parallel spins. There are 11 couplings, out to 8.8 Å, which take in those of longer bonds. Of the couplings, 4 are too small to tell from none, and taken as none. The fit misses the energies by 0.02 meV per spin, where those energies span 2.6 meV per spin. With only 7 of the couplings it misses by 0.03, so the others may be standing in for something else, and the results are rough. The spins are Cm 7.0 μB, by the orders' net moments. Spin–orbit coupling is left out, and the functional describes the f moments of Cm badly, so what follows may be far from the truth.", "The chief couplings in meV, each with the first atom's number of such neighbours and how their spins lie: Cm–Cm −1.76 (1 at 4.42 Å, opposed), −0.27 (1 at 4.66 Å, opposed), −0.29 (1 at 4.79 Å, opposed), −0.19 (1 at 5.77 Å, opposed), +0.13 (2 at 6.72 Å, parallel), −0.09 (2 at 6.86 Å, parallel), −0.03 (1 at 7.34 Å, opposed).", "All of one atom's couplings add up to: Cm +2.61 meV. In such a sum each counts as positive where it favours this order. In the model, parallel spins lie 2.5 meV per spin above this order, with the structure held.", "In the model this order is stable against every small turn, so no spiral, canting or other order lies lower.", "In a classical Monte Carlo (UppASD) it orders at 3.3 K, against 10 K in mean field. The Curie–Weiss temperature is −9.6 K for these classical spins.", "Magnons, by UppASD's linear spin-wave theory without anisotropy: their band is 0.76 meV wide, and long waves travel at 0.39 km/s in the fastest direction and 0.08 in the slowest."]}, "run_times": {"this_property": ["r²SCAN+rVV10 single point, 23 runs (spin-polarised): from 45 s (24 atoms, 18 k-points) to 2.7 min (24 atoms, 3×3×3 k-mesh) on 16 vCPUs, summing to 34 min.", "UppASD, classical Heisenberg Monte Carlo temperature scan with the model's ground state and spin waves (2 spins and 9 couplings per cell, supercells of some thousands of spins): 22 s on 16 vCPUs (AMD EPYC).", "Together these used 9.1 vCPU-hours."]}}